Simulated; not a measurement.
{"material": "I4/mmm MoSi₂(001) on Fm-3m HfO₂(111)", "family": "metals on semiconductors and insulators", "design": {"substrate": "HfO2 Fm-3m", "film": "MoSi2", "fit": 1}, "method": "One abrupt interface between two stoichiometric slabs in vacuum, at 0 K, with the film strained to the substrate. Indices are on the axes of each space group's standard setting. Each crystal was relaxed beforehand in r²SCAN+rVV10 in VASP. The learned potential PET-MAD ranked its faces and endings, and with D3 chose the arrangement, and but for magnetic metals and some other magnets set the film's thinning and inner displacements and each slab's far face, which DFT holds as they are. r²SCAN+rVV10 in our DFT code (PAW, 480 eV, dipole correction) relaxed up to 6 Å on each side of the interface, and the same atoms of each slab alone, for up to three pairs of endings. The values are those of the pair with the highest work of separation less the cost of its two cuts, which is the potential's less what the bare slabs gain in DFT. Band edges are those of the unstrained bulk crystals in HSE06, plus any spin–orbit shift from r²SCAN in VASP, lined up by the atoms' potentials in each slab's middle, and followed to the interface along any field there.", "check_against_measurements": {"summary": "The barriers were compared with published measurements on 249 pairs, whatever face was measured and with a pair's two barriers related by its measured gap, and were 0.45 eV off for electrons and 0.53 for holes (root mean square), with the largest misses on wide gaps. Their differences between two substrates under one metal beat predicting none, though for electrons only narrowly without the gaps of over 5 eV, but those between two metals on one substrate didn't: they were 0.44 eV off against 0.38, though 70% of those measured at 0.2 eV or more had the right sign. The works were compared with those of 62 pairs, mostly from liquid drops on ceramics or glass and then raised by 28% (the median by which the solid metals' calculated surface energies exceed their liquids' measured surface tensions), and were 0.76 J/m² too high on average, most of all on nitrides, SiC and diamond, and their differences were worse than predicting none (1.04 against 0.54 J/m²). The dipole is unchecked. Where two metals' barriers were calculated to differ by 0.65 eV or more, the measured difference was typically a third of that, so a ranking of metals is the calculation's, and may not hold in real contacts. The 25 electron barriers that were calculated at 0.6 eV or less, with 1.5 eV or more for holes, were 0.5 eV too low on average. About a fifth of the library was added after this comparison: most of its magnets, ordered alloys and semimetals, every crystal of over 24 atoms, and those with Pr, Nd or a noble gas. Eleven electron barriers with those metals, seven of them Cr's, were then 0.77 eV off, or 0.43 without Cr on BN, which was 2.2 eV too low. Three more were stopped unfinished.", "properties": {"electron barrier": {"bar": "missed, with an error in a change of substrate of 0.63 eV, against a bar of 0.40 and 1.31 for predicting no change", "least_change_taken_as_resolved": "0.65 eV"}, "hole barrier": {"bar": "missed, with an error in a change of substrate of 0.80 eV, against a bar of 0.40 and 1.71 for predicting no change", "least_change_taken_as_resolved": "0.8 eV"}}, "failed": {"a barrier's change between two metals on one substrate": "an error of 0.44 eV, against a bar of 0.40 and 0.38 for predicting no change", "work of separation": "an error in a change of 1.04 J/m², against a bar of 0.45 and 0.54 for predicting no change"}}, "known_limit": "Against measurements of liquid metals on crystals with a gap, this method's works of separation did worse than predicting no change. They are those of ideal, clean faces, and can be many times the measured ones, above all on diamond, SiC and nitrides. Our DFT code often warns that a k-mesh, which is shifted off Γ, lacks the crystal's symmetry. For 107 bulk crystals with that warning, the HSE06 gaps were within 0.1 eV of VASP's. Its effect on the slabs is untested.", "warnings": ["Nothing tests how far the two crystals would react in time, or whether this interface could be grown. Other faces, endings or oxygen contents can give very different values."], "substrate": {"formula": "HfO2", "space_group": "Fm-3m", "lattice_lengths_A": [5.038, 5.038, 5.038], "face": "(111)", "cells_in_the_ending": 1, "outer_planes_before_relaxing": "O, Hf at 0.7 Å, O at 1.5 Å, O at 2.9 Å", "on_the_relaxed_bare_face": "each element's outermost atom lies at a depth of 0.0 Å for O and 0.8 Å for Hf", "hse06_gap_eV": 5.43, "r2scan_rvv10_gap_without_spin_orbit_coupling_eV": 4.29, "spin_orbit_coupling_included": true, "bare_ionisation_energy_eV": 7.87, "bare_electron_affinity_eV": 2.43}, "film": {"formula": "MoSi2", "space_group": "I4/mmm", "lattice_lengths_A": [3.198, 3.198, 7.817], "face": "(001)", "cells_in_the_ending": 1, "outer_planes_before_relaxing": "Si, Mo at 1.3 Å, Si at 2.6 Å", "on_the_relaxed_bare_face": "each element's outermost atom lies at a depth of 0.0 Å for Si and 1.3 Å for Mo", "note": "The lattice lengths are the unstrained crystal's, and the bare levels the strained film's.", "bare_work_function_eV": 4.64}, "fit": "8 cells of MoSi₂(001) on 7 of HfO₂(111), with [010] along [1-21], in 76.9 Å² and 219 atoms; the film is strained by −2.5% and −3.5% in the plane and +1.6% along its normal", "values": {"electron_barrier_eV": 1.78, "hole_barrier_eV": 3.66, "work_of_separation_J_per_m2": 1.6, "shortest_distance_across_A": 1.69, "interface_dipole_eV": 0.43}, "standard_errors": {}, "definitions": {"electron_barrier_eV": "The substrate's conduction edge less the Fermi level.", "hole_barrier_eV": "The Fermi level less the substrate's valence edge.", "work_of_separation_J_per_m2": "The energy to part the interface into two relaxed slabs, with the film still strained.", "shortest_distance_across_A": "The shortest distance between an atom of the substrate and one of the film.", "interface_dipole_eV": "How far joining raises the film's levels against the substrate's, from where a common vacuum level puts them."}, "search": ["the learned potential PET-MAD, with D3's dispersion, relaxed 32 placings, and has a work of separation of 1.72 J/m² for this one", "HfO₂ ends, before relaxing and in one cell of its face, in O, Hf at 0.7 Å, O at 1.5 Å, O at 2.9 Å", "MoSi₂ ends, before relaxing and in one cell of its face, in Si, Mo at 1.3 Å, Si at 2.6 Å"], "other_endings": [], "bonding": "shortest distance across 1.69 Å (Si–O, the film's atom first); contacts within 1.17 times their covalent radii and 0.7 Å of both atoms' shortest: Si–O 6.5 per nm² at 1.69–1.74 Å, Si–Hf 6.5 per nm² at 2.80–3.28 Å, Mo–Hf 2.6 per nm² at 3.79–3.80 Å", "structure": {"cell_A": [[0.0, 6.17, 0.0], [-12.468, -3.085, 0.0], [0.0, 0.0, 44.8]], "symbols": "O Hf O O Hf O O Hf O O Hf O O Hf O O Hf O O Hf O O Hf O O Hf O O Hf O O Hf O O Hf O O Hf O O Hf O O Hf O O Hf O O Hf O O Hf O O Hf O O Hf O O Hf O O Hf O O Hf O O Hf O O Hf O O Hf O O Hf O O Hf O O Hf O O Hf O O Hf O O Hf O O Hf O O Hf O O Hf O O Hf O O Hf O O Hf O O Hf O O Hf O O Hf O O Hf O O Hf O O Hf O O Hf O O Hf O O Hf O O Hf O O Hf O Si Mo Si Si Mo Si Si Mo Si Si Mo Si Si Mo Si Si Mo Si Si Mo Si Si Mo Si Si Mo Si Si Mo Si Si Mo Si Si Mo Si Si Mo Si Si Mo Si Si Mo Si Si Mo Si Si Mo Si Si Mo Si Si Mo Si Si Mo Si Si Mo Si Si Mo Si Si Mo Si Si Mo Si", "substrate_atoms": 147, "positions_from_the_learned_potential_A": [[-10.69, 2.06, 6.65], [-10.69, -0.01, 7.45], [-8.9, 1.03, 8.18], [-10.69, -0.0, 9.58], [-8.91, 1.03, 10.32], [-10.69, 2.06, 11.05], [-8.91, 1.03, 12.52], [-10.69, 2.06, 13.25], [-10.69, 0.0, 13.97], [-10.69, 2.06, 15.43], [-10.69, -0.0, 16.15], [-8.91, 1.03, 16.88], [-10.69, -0.0, 18.34], [-8.91, 1.03, 19.06], [-10.69, 2.06, 19.79], [-8.9, 1.04, 21.4], [-10.69, 2.09, 21.95], [-10.9, -0.15, 22.76], [-10.7, 1.88, 24.16], [-10.75, -0.11, 24.83], [-8.9, 0.99, 26.02], [-7.12, 2.06, 6.65], [-7.13, -0.01, 7.45], [-5.34, 1.03, 8.18], [-7.12, -0.0, 9.58], [-5.35, 1.03, 10.32], [-7.12, 2.06, 11.05], [-5.34, 1.03, 12.52], [-7.12, 2.06, 13.25], [-7.12, 0.0, 13.97], [-7.12, 2.06, 15.43], [-7.12, 0.0, 16.15], [-5.34, 1.03, 16.88], [-7.12, 0.0, 18.34], [-5.34, 1.03, 19.06], [-7.12, 2.06, 19.79], [-5.33, 1.08, 21.28], [-7.13, 2.1, 21.95], [-6.91, -0.15, 22.76], [-7.12, 1.87, 24.15], [-7.06, -0.11, 24.84], [-5.54, 1.09, 25.98], [-8.9, -1.03, 6.65], [-8.91, 3.08, 7.45], [-7.12, 4.11, 8.18], [-8.91, 3.08, 9.58], [-7.13, 4.11, 10.32], [-8.91, -1.03, 11.05], [-7.12, 4.11, 12.52], [-8.91, -1.03, 13.25], [-8.91, 3.09, 13.97], [-8.91, -1.03, 15.43], [-8.91, 3.09, 16.15], [-7.12, 4.11, 16.88], [-8.91, 3.09, 18.34], [-7.12, 4.11, 19.06], [-8.91, -1.03, 19.79], [-7.16, 4.08, 21.24], [-8.91, -1.04, 22.0], [-8.9, 3.18, 22.86], [-8.91, -0.41, 24.01], [-8.91, 2.84, 25.01], [-7.32, 4.07, 25.13], [-3.56, 2.06, 6.65], [-3.57, -0.01, 7.45], [-1.78, 1.03, 8.18], [-3.56, -0.0, 9.58], [-1.79, 1.03, 10.32], [-3.56, 2.06, 11.05], [-1.78, 1.03, 12.52], [-3.56, 2.06, 13.25], [-3.56, 0.0, 13.97], [-3.56, 2.06, 15.43], [-3.56, 0.0, 16.15], [-1.78, 1.03, 16.88], [-3.56, 0.0, 18.34], [-1.78, 1.03, 19.06], [-3.56, 2.06, 19.79], [-1.83, 1.01, 21.29], [-3.6, 2.07, 21.94], [-3.58, -0.01, 22.78], [-3.65, 2.11, 24.23], [-3.47, -0.04, 24.85], [-2.35, 1.18, 26.09], [-5.34, -1.03, 6.65], [-5.35, 3.08, 7.45], [-3.56, 4.11, 8.18], [-5.34, 3.08, 9.58], [-3.57, 4.11, 10.32], [-5.34, -1.03, 11.05], [-3.56, 4.11, 12.52], [-5.34, -1.03, 13.25], [-5.34, 3.09, 13.97], [-5.34, -1.03, 15.43], [-5.34, 3.09, 16.15], [-3.56, 4.11, 16.88], [-5.34, 3.09, 18.34], [-3.56, 4.11, 19.06], [-5.34, -1.03, 19.79], [-3.51, 4.1, 21.29], [-5.32, -1.06, 21.87], [-5.39, 3.17, 22.76], [-5.15, -1.09, 24.54], [-5.55, 3.02, 24.94], [-2.99, 4.26, 26.09], [-12.47, -1.03, 6.65], [-0.0, 6.16, 7.45], [-10.69, -2.06, 8.18], [-12.47, 3.08, 9.58], [-10.69, -2.06, 10.32], [-0.0, 2.06, 11.05], [-10.69, -2.06, 12.52], [0.0, 2.06, 13.25], [-0.0, 0.0, 13.97], [0.0, 2.06, 15.43], [-0.0, 0.0, 16.15], [-10.69, -2.06, 16.88], [-0.0, 0.0, 18.34], [-10.69, -2.06, 19.06], [0.0, 2.06, 19.79], [-10.65, -2.09, 21.24], [-0.02, 2.03, 21.87], [-12.41, -3.0, 22.76], [-0.19, 1.99, 24.54], [-12.26, 3.02, 24.95], [-10.49, -2.1, 25.14], [-1.78, 5.14, 6.65], [-1.78, 3.08, 7.45], [-12.47, 1.03, 8.18], [-1.78, 3.08, 9.58], [-0.01, 4.11, 10.32], [-1.78, 5.14, 11.05], [-0.0, 4.11, 12.52], [-1.78, 5.14, 13.25], [-1.78, 3.09, 13.97], [-1.78, 5.14, 15.43], [-1.78, 3.09, 16.15], [-0.0, 4.11, 16.88], [-1.78, 3.09, 18.34], [0.0, 4.11, 19.06], [-1.78, 5.14, 19.79], [-0.01, 4.16, 21.28], [-1.75, 5.15, 21.94], [-1.76, 3.08, 22.78], [-1.69, 5.2, 24.24], [-1.87, 3.05, 24.85], [-12.27, 1.09, 25.98], [-5.79, 4.08, 38.15], [-4.23, 2.54, 36.84], [-5.79, 4.08, 35.59], [-7.35, -0.54, 34.27], [-5.79, 4.08, 32.97], [-4.24, 2.55, 31.67], [-5.79, 4.09, 30.32], [-4.22, 2.54, 29.11], [-5.71, 4.04, 27.63], [-5.79, 1.0, 38.15], [-4.23, -0.54, 36.84], [-5.79, 1.0, 35.59], [-7.35, 2.54, 34.27], [-5.79, 1.0, 32.97], [-4.24, -0.54, 31.67], [-5.8, 1.0, 30.35], [-4.23, -0.52, 29.09], [-5.71, 1.03, 27.73], [-8.91, -2.09, 38.15], [-7.35, 2.54, 36.84], [-8.91, -2.09, 35.59], [-10.47, -0.54, 34.27], [-8.91, -2.09, 32.97], [-7.36, 2.55, 31.65], [-8.91, -2.09, 30.29], [-7.33, 2.53, 29.06], [-8.91, -2.15, 27.65], [-8.91, 1.0, 38.15], [-7.35, -0.54, 36.84], [-8.91, 1.0, 35.59], [-10.47, 2.54, 34.27], [-8.91, 1.0, 32.97], [-7.35, -0.55, 31.65], [-8.91, 0.98, 30.33], [-7.33, -0.56, 29.0], [-8.91, 0.99, 27.76], [-12.03, -2.09, 38.15], [-10.47, 2.54, 36.84], [-12.03, -2.09, 35.59], [-1.12, 2.54, 34.27], [-12.03, -2.09, 32.97], [-10.47, 2.55, 31.65], [-12.03, -2.08, 30.32], [-10.49, 2.53, 29.06], [-12.1, -2.13, 27.63], [-12.03, 1.0, 38.15], [-10.47, -0.54, 36.84], [-12.03, 1.0, 35.59], [-1.12, 5.63, 34.27], [-12.03, 1.0, 32.97], [-10.47, -0.55, 31.65], [-12.02, 1.0, 30.35], [-10.49, -0.56, 29.0], [-12.11, 1.03, 27.73], [-2.67, 1.0, 38.15], [-1.12, 5.63, 36.84], [-2.68, 1.0, 35.59], [-4.24, 2.54, 34.27], [-2.68, 1.0, 32.97], [-1.11, 5.63, 31.67], [-2.67, 1.01, 30.39], [-1.13, 5.63, 29.11], [-2.58, 1.05, 27.78], [-2.67, 4.08, 38.15], [-1.12, 2.54, 36.84], [-2.68, 4.08, 35.59], [-4.24, -0.54, 34.27], [-2.68, 4.08, 32.97], [-1.11, 2.54, 31.67], [-2.68, 4.09, 30.39], [-1.13, 2.57, 29.09], [-2.77, 4.14, 27.78]], "relaxed_positions_A": [[-10.69, 2.06, 6.65], [-10.69, -0.01, 7.45], [-8.9, 1.03, 8.18], [-10.69, -0.0, 9.58], [-8.91, 1.03, 10.32], [-10.69, 2.06, 11.05], [-8.91, 1.03, 12.52], [-10.69, 2.06, 13.25], [-10.69, 0.0, 13.97], [-10.69, 2.06, 15.43], [-10.69, 0.0, 16.15], [-8.91, 1.03, 16.88], [-10.69, 0.0, 18.34], [-8.91, 1.03, 19.06], [-10.69, 2.06, 19.79], [-8.9, 1.05, 21.3], [-10.67, 2.03, 21.99], [-10.79, -0.09, 22.59], [-10.74, 1.76, 24.18], [-10.67, -0.15, 25.06], [-8.9, 1.05, 25.98], [-7.12, 2.06, 6.65], [-7.13, -0.01, 7.45], [-5.34, 1.03, 8.18], [-7.12, -0.0, 9.58], [-5.35, 1.03, 10.32], [-7.12, 2.06, 11.05], [-5.34, 1.03, 12.52], [-7.12, 2.06, 13.25], [-7.12, 0.0, 13.97], [-7.12, 2.06, 15.43], [-7.12, 0.0, 16.15], [-5.34, 1.03, 16.88], [-7.12, 0.0, 18.34], [-5.34, 1.03, 19.06], [-7.12, 2.06, 19.79], [-5.31, 1.08, 21.24], [-7.14, 2.03, 21.99], [-7.02, -0.1, 22.6], [-7.07, 1.77, 24.18], [-7.14, -0.15, 25.06], [-5.37, 1.11, 25.92], [-8.9, -1.03, 6.65], [-8.91, 3.08, 7.45], [-7.12, 4.11, 8.18], [-8.91, 3.08, 9.58], [-7.13, 4.11, 10.32], [-8.91, -1.03, 11.05], [-7.12, 4.11, 12.52], [-8.91, -1.03, 13.25], [-8.91, 3.09, 13.97], [-8.91, -1.03, 15.43], [-8.91, 3.09, 16.15], [-7.12, 4.11, 16.88], [-8.91, 3.09, 18.34], [-7.12, 4.11, 19.06], [-8.91, -1.03, 19.79], [-7.14, 4.05, 21.22], [-8.91, -1.02, 22.05], [-8.91, 3.11, 22.81], [-8.91, -0.34, 24.04], [-8.91, 2.89, 24.95], [-7.28, 4.06, 24.7], [-3.56, 2.06, 6.65], [-3.57, -0.01, 7.45], [-1.78, 1.03, 8.18], [-3.56, -0.0, 9.58], [-1.79, 1.03, 10.32], [-3.56, 2.06, 11.05], [-1.78, 1.03, 12.52], [-3.56, 2.06, 13.25], [-3.56, 0.0, 13.97], [-3.56, 2.06, 15.43], [-3.56, 0.0, 16.15], [-1.78, 1.03, 16.88], [-3.56, 0.0, 18.34], [-1.78, 1.03, 19.06], [-3.56, 2.06, 19.79], [-1.81, 1.04, 21.25], [-3.6, 2.1, 21.95], [-3.56, 0.05, 22.74], [-3.62, 2.17, 24.18], [-3.52, 0.05, 24.8], [-2.32, 1.25, 26.02], [-5.34, -1.03, 6.65], [-5.35, 3.08, 7.45], [-3.56, 4.11, 8.18], [-5.34, 3.08, 9.58], [-3.57, 4.11, 10.32], [-5.34, -1.03, 11.05], [-3.56, 4.11, 12.52], [-5.34, -1.03, 13.25], [-5.34, 3.09, 13.97], [-5.34, -1.03, 15.43], [-5.34, 3.09, 16.15], [-3.56, 4.11, 16.88], [-5.34, 3.09, 18.34], [-3.56, 4.11, 19.06], [-5.34, -1.03, 19.79], [-3.53, 4.13, 21.25], [-5.38, -1.05, 21.95], [-5.39, 3.14, 22.73], [-5.17, -1.01, 24.33], [-5.55, 3.06, 24.89], [-3.03, 4.33, 26.02], [-12.47, -1.03, 6.65], [-0.0, 6.16, 7.45], [-10.69, -2.06, 8.18], [-12.47, 3.08, 9.58], [-10.69, -2.06, 10.32], [-0.0, 2.06, 11.05], [-10.69, -2.06, 12.52], [0.0, 2.06, 13.25], [0.0, 0.0, 13.97], [0.0, 2.06, 15.43], [0.0, 0.0, 16.15], [-10.69, -2.06, 16.88], [0.0, 0.0, 18.34], [-10.69, -2.06, 19.06], [0.0, 2.06, 19.79], [-10.67, -2.13, 21.22], [0.04, 2.04, 21.95], [-12.42, -3.03, 22.72], [-0.17, 2.08, 24.33], [-12.26, 3.06, 24.89], [-10.53, -2.11, 24.69], [-1.78, 5.14, 6.65], [-1.78, 3.08, 7.45], [-12.47, 1.03, 8.18], [-1.78, 3.08, 9.58], [-0.01, 4.11, 10.32], [-1.78, 5.14, 11.05], [0.0, 4.11, 12.52], [-1.78, 5.14, 13.25], [-1.78, 3.09, 13.97], [-1.78, 5.14, 15.43], [-1.78, 3.09, 16.15], [0.0, 4.11, 16.88], [-1.78, 3.09, 18.34], [0.0, 4.11, 19.06], [-1.78, 5.14, 19.79], [-0.04, 4.16, 21.24], [-1.75, 5.18, 21.95], [-1.78, 3.14, 22.74], [-1.72, 5.26, 24.18], [-1.82, 3.14, 24.8], [-12.44, 1.11, 25.92], [-5.79, 4.24, 38.07], [-4.23, 2.7, 36.76], [-5.79, 4.24, 35.51], [-7.35, -0.39, 34.18], [-5.79, 4.24, 32.88], [-4.24, 2.7, 31.56], [-5.79, 4.25, 30.19], [-4.22, 2.69, 29.0], [-5.81, 4.22, 27.45], [-5.79, 1.15, 38.07], [-4.23, -0.39, 36.76], [-5.79, 1.15, 35.51], [-7.35, 2.7, 34.18], [-5.79, 1.15, 32.88], [-4.24, -0.39, 31.56], [-5.82, 1.15, 30.24], [-4.21, -0.36, 28.98], [-5.74, 1.14, 27.62], [-8.9, -1.93, 38.07], [-7.35, 2.7, 36.76], [-8.9, -1.93, 35.51], [-10.46, -0.39, 34.18], [-8.91, -1.93, 32.88], [-7.35, 2.71, 31.53], [-8.91, -1.94, 30.14], [-7.33, 2.69, 28.92], [-8.91, -1.91, 27.39], [-8.9, 1.15, 38.07], [-7.35, -0.39, 36.76], [-8.9, 1.15, 35.51], [-10.46, 2.7, 34.18], [-8.91, 1.15, 32.88], [-7.35, -0.4, 31.54], [-8.91, 1.14, 30.21], [-7.32, -0.41, 28.84], [-8.9, 1.17, 27.67], [-12.02, -1.93, 38.07], [-10.46, 2.7, 36.76], [-12.02, -1.93, 35.51], [-1.11, 2.7, 34.18], [-12.02, -1.93, 32.88], [-10.46, 2.71, 31.53], [-12.02, -1.92, 30.19], [-10.48, 2.69, 28.92], [-12.0, -1.96, 27.45], [-12.02, 1.15, 38.07], [-10.46, -0.39, 36.76], [-12.02, 1.15, 35.51], [-1.11, 5.78, 34.18], [-12.02, 1.15, 32.88], [-10.46, -0.4, 31.54], [-11.99, 1.15, 30.24], [-10.5, -0.41, 28.84], [-12.07, 1.14, 27.62], [-2.67, 1.15, 38.07], [-1.11, 5.78, 36.76], [-2.67, 1.15, 35.51], [-4.23, 2.7, 34.18], [-2.67, 1.15, 32.88], [-1.1, 5.79, 31.56], [-2.68, 1.16, 30.28], [-1.13, 5.78, 29.0], [-2.56, 1.19, 27.7], [-2.67, 4.24, 38.07], [-1.11, 2.7, 36.76], [-2.67, 4.24, 35.51], [-4.23, -0.39, 34.18], [-2.67, 4.24, 32.88], [-1.1, 2.7, 31.56], [-2.67, 4.25, 30.28], [-1.13, 2.73, 28.98], [-2.78, 4.28, 27.7]], "largest_force_eV_per_A": 0.062}, "run_times": ["structure search with the learned potential PET-MAD and D3 (219 atoms): 625 s on 16 vCPUs (AMD EPYC).", "r²SCAN+rVV10 potentials and edges of a bulk crystal in our DFT code (3 atoms): 7 s on 16 vCPUs (Intel Xeon).", "HSE06 band edges of a bulk crystal in our DFT code (3 atoms): 8 s on 16 vCPUs (Intel Xeon).", "r²SCAN+rVV10 relaxation of a slab in our DFT code, 3 runs (72 to 219 atoms): 68 to 2,280 s each on 16 vCPUs (AMD EPYC, Intel Xeon).", "r²SCAN+rVV10 single point of a slab in our DFT code (219 atoms): 795 s on 60 vCPUs (Intel Xeon).", "r²SCAN+rVV10 single point of a slab in our DFT code, 2 runs (72 to 147 atoms): 49 to 434 s each on 16 vCPUs (AMD EPYC)."]}